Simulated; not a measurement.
{"property": "energy of slip along a plane", "host": "CoAl", "host_structure": "B2", "slip": "slip by [0 0 1] on (1 1 0)", "condition": "+2% of biaxial strain", "series": ["The slip by [0 0 1] on (1 1 0) in B2 CoAl, by biaxial strain"], "definition": "It's the generalised stacking-fault energy: the excess over the perfect crystal, for each unit of area, as the crystal above a plane slips on that below. Its highest value is the unstable fault energy, and isn't a dislocation's Peierls barrier. On the straight path the atoms and the cell relax only along the normal. Its second half mirrors its first. On the free path they also relax sideways, at right angles to the vector. No atom relaxes along the vector, and the plane keeps its smallest cell, so a lower route may exist. The strain lies in the fault's plane, and the crystal is free along the normal.", "method": "r²SCAN, with plane waves and PAW, in a leaning periodic cell of 22 atoms with no vacuum, and one slip plane in its 22 Å. The learned potential PET-MAD mapped 121 shifts, up to 1.0 Å to either side of the straight path, in the unstrained neutral crystal. Its lowest route gave the free path's starts. The plane waves faded out smoothly about a cutoff of 510 eV, with Gaussian smearing of 0.2 eV, and energies are taken to zero width. It was relaxed on 11×8×2 (generalised) k-points, and its energy is on 19×14×2 (generalised). r²SCAN gives the perfect crystal a moment of up to 0.16 μB an atom, though it isn't a magnet, so every run was without spin. PBEsol, RPBE and LDA repeated the highest points as single points on r²SCAN's structures, at 390, 390 and 390 eV. The structures were scaled by 1.000 for PBEsol, 1.018 for RPBE and 0.989 for LDA, which brings the pure host to that functional's own volume. There is no spin–orbit coupling, and no vibration or temperature. Neighbours are listed out to 2.98 Å, or to 1.22 times the nearest one's distance if that is more.", "known_errors": "The energy of slip hasn't been checked against measurements. Cells half as long again moved six curves' tops by 0.3% on average. A search on a wider grid, with about four times the points, found no lower unbroken path for any of 20 curves drawn at random. The effect of strain or of carriers hasn't been checked against measurements.", "geometry_r2SCAN": {"vector_in_the_printed_cells_ang": [-2.88, 0.0, 0.0], "its_length_ang": 2.88, "gap_between_the_atomic_planes_ang": 1.976}, "straight_path": {"highest_energy_mJ_per_m2": {"r2SCAN": 2184, "PBEsol": 1953, "RPBE": 1729, "LDA": 2005}, "agreement": "The methods agree on the sign. They span 455, or 23% of their mean size.", "its_share_of_the_vector": 0.5, "steepest_slope_r2SCAN_GPa": 23.9, "curve_r2SCAN": {"share_of_the_vector": [0.1, 0.2, 0.3, 0.4, 0.5], "energy_mJ_per_m2": [295, 941, 1582, 2026, 2184], "restoring_stress_GPa": [18.65, 23.72, 19.28, 10.59, 0.0], "expansion_along_the_normal_ang": [0.05, 0.15, 0.25, 0.32, 0.34], "shortest_distance_across_the_plane_ang": ["Co–Al 2.33", "Al–Co 2.31", "Co–Al 2.32", "Al–Co 2.35", "Al–Co 2.36"]}, "at_the_highest_point_r2SCAN": {"on_the_coarser_mesh_mJ_per_m2": 2181, "nearest_inequivalent_atoms": [{"element": "Co", "height_ang": -3.12, "neighbours_ang": "2 Al at 2.416, 2 Al at 2.434, 4 Al at 2.494, 2 Co at 2.824, 2 Co at 2.861, 2 Co at 2.880", "bader_charge_e": -2.15}, {"element": "Al", "height_ang": -3.08, "neighbours_ang": "2 Co at 2.441, 2 Co at 2.460, 4 Co at 2.494, 2 Al at 2.786, 2 Al at 2.855, 2 Al at 2.880", "bader_charge_e": 2.05}, {"element": "Al", "height_ang": -1.18, "neighbours_ang": "1 Co at 2.356, 2 Co at 2.416, 4 Co at 2.495, 2 Al at 2.786, 2 Al at 2.880", "bader_charge_e": 1.8}, {"element": "Co", "height_ang": -1.11, "neighbours_ang": "1 Al at 2.356, 2 Al at 2.441, 4 Al at 2.495, 2 Co at 2.861, 2 Co at 2.880", "bader_charge_e": -1.74}, {"element": "Co", "height_ang": 1.18, "neighbours_ang": "1 Al at 2.356, 2 Al at 2.441, 4 Al at 2.495, 2 Co at 2.861, 2 Co at 2.880", "bader_charge_e": -1.74}, {"element": "Al", "height_ang": 3.15, "neighbours_ang": "2 Co at 2.441, 2 Co at 2.460, 4 Co at 2.494, 2 Al at 2.786, 2 Al at 2.855, 2 Al at 2.880", "bader_charge_e": 2.05}], "cell_ang": [[2.88, 0.0, 0.0], [0.0, 4.073, 0.0], [-1.44, -2.036, 22.08]], "atoms_ang": ["Co 0.000 2.036 0.951", "Al 1.440 0.000 0.950", "Co 0.000 0.000 2.924", "Al 1.440 2.036 2.929", "Co 0.000 2.036 4.905", "Al 1.440 0.000 4.899", "Co 0.000 0.000 6.861", "Al 1.440 2.036 6.900", "Co 0.000 2.036 8.871", "Al 1.440 0.000 8.801", "Co 1.440 0.000 11.157", "Al 0.000 2.036 11.227", "Co 1.440 2.036 13.167", "Al 0.000 0.000 13.128", "Co 1.440 0.000 15.123", "Al 0.000 2.036 15.130", "Co 1.440 2.036 17.104", "Al 0.000 0.000 17.100", "Co 1.440 0.000 19.078", "Al 0.000 2.036 19.078", "Co 1.440 2.036 21.054", "Al 0.000 0.000 21.054"]}}, "free_path": "It leapt 1.0 Å sideways between two points, past a ridge that wasn't calculated, so it gives no barrier.", "perfect_crystal_r2SCAN": {"space_group": "Pm-3m (221)", "unstrained_cell_to_which_the_indices_refer": {"a_ang": 2.823, "b_ang": 2.823, "c_ang": 2.823, "alpha": 90.0, "beta": 90.0, "gamma": 90.0}, "bulk_modulus_at_fixed_shape_and_sites_GPa": 198, "stress_xx_yy_zz_GPa_tension_positive": [7.0, 8.9, 0.0], "atoms": [{"element": "Co", "neighbours_ang": "4 Al at 2.445, 4 Al at 2.494, 4 Co at 2.838, 2 Co at 2.880", "bader_charge_e": -2.04}, {"element": "Al", "neighbours_ang": "4 Co at 2.445, 4 Co at 2.494, 4 Al at 2.838, 2 Al at 2.880", "bader_charge_e": 2.04}]}, "run_times": ["r²SCAN relaxation of the perfect crystal, in the DFT code (2 atoms): 21 s on 8 vCPUs (AMD EPYC).", "a search of paths of slip on the learned potential PET-MAD (14 atoms): 35 s on 16 vCPUs (AMD EPYC).", "r²SCAN single points of the perfect crystal, in the DFT code (22 atoms): 211 s on 8 vCPUs (Intel Xeon).", "r²SCAN relaxations and single points along a slip, in the DFT code, 3 runs (22 atoms): 601 to 3,119 s each on 16 vCPUs (Intel Xeon, Intel Xeon Platinum 8375C).", "PBEsol search for the perfect crystal's volume, in the DFT code (2 atoms): 4 s on 8 vCPUs (AMD EPYC).", "PBEsol single points on r²SCAN's structures, in the DFT code (22 atoms): 66 s on 16 vCPUs (Intel Xeon).", "RPBE search for the perfect crystal's volume, in the DFT code (2 atoms): 7 s on 8 vCPUs (AMD EPYC).", "RPBE single points on r²SCAN's structures, in the DFT code (22 atoms): 36 s on 16 vCPUs (AMD EPYC).", "LDA search for the perfect crystal's volume, in the DFT code (2 atoms): 5 s on 8 vCPUs (AMD EPYC).", "LDA single points on r²SCAN's structures, in the DFT code (22 atoms): 110 s on 16 vCPUs (Intel Xeon)."]}